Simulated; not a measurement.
{"subject": "Diffusion of Hf along the (10-12)[1-210] symmetric tilt boundary of Ru (hcp)", "series": ["Solutes and the host's own atoms diffusing along the (10-12)[1-210] symmetric tilt boundary of Ru (hcp), in which the moving element changes", "Diffusion of Hf along grain boundaries of Ru (hcp), in which the boundary changes", "Diffusion of Hf along the (10-12)[1-210] symmetric tilt boundary of metals, in which the host changes"], "method": "Plane-wave PAW r²SCAN, at a cutoff of 450 eV, with no spin–orbit coupling, zero-point energy, tunnelling or entropy. The periodic cell has 128 sites and one defect, 8.3 Å from its images. Its size is fixed, as are the atoms at its second boundary, 12.7 Å away. The perfect crystal's cell has 96 sites, and meshes that are about as dense. A learned potential proposed the defect's forms and the hops between them, some of several atoms at once, within about 4.5 Å of the boundary. An optimiser of ours then relaxed on r²SCAN's forces the forms that might be lowest, and the forms and saddles of the lowest routes, aiming at 0.03 eV/Å, on 6 k-points and with a Gaussian smearing of 0.25 eV. Those runs had no spin. It passed by those of the host's hops that the potential, corrected by the case's DFT results, put about 0.3 eV or more under their route's top. Hops in which atoms pass from site to site in a ring round the cell were left out. Each relaxed hop was traced from end to end, in steps that move no atom by more than about 1 Å, so a short one may have no points but its ends and its top. No frequencies were calculated. Each energy is a single point on 36 k-points, with a search for lower electronic states, extrapolated from a smearing of 0.15 eV. There the program solves a few k-points and interpolates to the rest, and the search's trials take a coarser mesh. The other methods are such single points on r²SCAN's deciding structures, on 36 k-points, scaled to their own volume of Ru: PBEsol (360 eV, lengths × 0.9954) and RPBE (360 eV, lengths × 1.0116). Lengths, charges and moments are r²SCAN's. A route is a chain of hops that carries Hf on without end, at least partly along the named direction, and its migration barrier is its highest point over that defect's lowest form. A guest and its vacancy or extra atom travel together, within about half the cell's width, so routes on which they part are left out. Each activation energy counts from the lowest state in its own cell, so where the boundary binds the mover it can have a higher one than the crystal and still carry more. An activation energy adds the cost of forming that defect from the lowest state of Hf in the same cell, with the host's atoms taken from or given to the perfect crystal.", "known_errors": "In random cases without a gap, a second search, twice as hard and on another potential, changed the easiest direction's value by 0.03 eV on average (2% of the mean value), and by over 0.1 eV in 4 of 32, and the other direction's by 0.02 eV on average (1% of the mean value), and by over 0.1 eV in 3 of 32. In tests, mostly of metals' grain boundaries, a new search in a cell of about twice the area changed the easiest direction's value by 0.15 eV on average (8% of the mean value), and by over 0.1 eV in 7 of 12, and the other direction's by 0.13 eV on average (6% of the mean value), and by over 0.1 eV in 3 of 11. One ordered boundary or interface at 0 K isn't a real one, which is more disordered and has many routes.", "lab_check": "This sort missed its lab check, of activation energies in metals. Differences between guests in one metal were off by 0.41 eV, or 148% of their measured size. Differences between metals' self-diffusion were off by 0.50 eV, or 54% of their measured size. Most guests' measurements are of the triple product, which includes segregation, and were compared with the route's top over the guest in the perfect crystal. The median of three of our higher-energy boundaries stood for a polycrystal. Each was taken in its easiest direction, though a real polycrystal needs the harder ones too.", "clean_boundary": {"method": "r²SCAN", "crystal": "hcp", "disorientation_deg": 84.59, "energy_J_m2": 0.97, "excess_volume_A": 0.09, "work_of_separation_J_m2": 5.69, "roomiest_hole_radius_A": 1.89, "roomiest_hole_radius_in_the_bulk_A": 1.89, "repeat_in_coincidence_cells": 1, "found_by": "A search of 2,447 trials on interatomic potentials, ranked by the learned PET-MAD, varied the grains' slide, the boundary's number of atoms and its repeat, at the crystal's composition. r²SCAN relaxed the lowest candidates, and this is the lowest of those that ended soundly, or the simplest that ties with it."}, "in_the_perfect_crystal": [{"defect": "Hf on a site", "searched": {"PET-MAD": {"starts": 5, "forms": 1}, "r²SCAN": {"forms": 1}}, "forms": [{"form": "A", "Hf": {"neighbours_A": {"Ru": [2.71, 2.71, 2.71, 2.71, 2.71, 2.71, 2.76, 2.76, 2.76, 2.76, 2.76, 2.76]}, "next_atom_beyond_those_A": 3.77, "Voronoi_volume_A3": 14.4, "from_the_nearest_Ru_site_A": 0.0, "Bader_charge_e": 1.61}, "over_the_lowest_form_eV": {"r²SCAN": 0.0}}], "lowest_form_over_the_lowest_state_of_Hf_here_eV": {"r²SCAN": 0.0, "PBEsol": 0.0, "RPBE": 0.0}}, {"defect": "Hf in place of Ru, with one Ru vacancy", "searched": {"PET-MAD": {"starts": 40, "forms": 9, "paths": 36}, "r²SCAN": {"forms": 4, "paths": 3}}, "forms": [{"form": "A", "Hf": {"neighbours_A": {"Ru": [2.64, 2.65, 2.67, 2.67, 2.76, 2.76, 2.78, 2.84, 2.84, 2.85, 2.85]}, "next_atom_beyond_those_A": 3.61, "Voronoi_volume_A3": 16.2, "from_the_nearest_Ru_site_A": 0.22, "Bader_charge_e": 1.63}, "emptiest_Ru_site_before_it_was_emptied": {"neighbours_A": {"Ru": [2.64, 2.64, 2.64, 2.64, 2.64, 2.64, 2.7, 2.7, 2.7, 2.7, 2.7, 2.7]}, "next_atom_beyond_those_A": 3.78, "Voronoi_volume_A3": 13.5}, "nearest_atom_to_that_site_now_A": 2.42, "Hf_to_that_A": 2.42, "over_the_lowest_form_eV": {"r²SCAN": 0.0}}, {"form": "B", "Hf": {"neighbours_A": {"Ru": [2.65, 2.65, 2.68, 2.71, 2.71, 2.71, 2.78, 2.78, 2.83, 2.84, 2.95]}, "next_atom_beyond_those_A": 3.59, "Voronoi_volume_A3": 16.0, "from_the_nearest_Ru_site_A": 0.2, "Bader_charge_e": 1.62}, "emptiest_Ru_site_before_it_was_emptied": {"neighbours_A": {"Ru": [2.64, 2.64, 2.64, 2.64, 2.64, 2.64, 2.7, 2.7, 2.7, 2.7, 2.7, 2.7]}, "next_atom_beyond_those_A": 3.78, "Voronoi_volume_A3": 13.5}, "nearest_atom_to_that_site_now_A": 2.5, "Hf_to_that_A": 2.5, "over_the_lowest_form_eV": {"r²SCAN": 0.09}}, {"form": "C", "Hf": {"neighbours_A": {"Ru": [2.7, 2.7, 2.7, 2.7, 2.71, 2.71, 2.76, 2.76, 2.76, 2.76, 2.76, 2.76]}, "next_atom_beyond_those_A": 3.77, "Voronoi_volume_A3": 14.4, "from_the_nearest_Ru_site_A": 0.01, "Bader_charge_e": 1.61}, "emptiest_Ru_site_before_it_was_emptied": {"neighbours_A": {"Ru": [2.64, 2.64, 2.64, 2.64, 2.64, 2.64, 2.7, 2.7, 2.7, 2.7, 2.7, 2.7]}, "next_atom_beyond_those_A": 3.78, "Voronoi_volume_A3": 13.5}, "nearest_atom_to_that_site_now_A": 2.61, "Hf_to_that_A": 4.68, "over_the_lowest_form_eV": {"r²SCAN": 0.32}}], "lowest_form_over_the_lowest_state_of_Hf_here_eV": {"r²SCAN": 2.51, "PBEsol": 2.69, "RPBE": 2.34}, "main_hops": [{"hop": 1, "between_forms": ["B", "B"], "atoms_that_move_A": [["Hf", 2.3]], "Hf_at_the_top": {"neighbours_A": {"Ru": [2.47, 2.51, 2.51, 2.56, 2.92, 2.92, 2.93, 2.93]}, "next_atom_beyond_those_A": 3.5, "Voronoi_volume_A3": 17.7, "Bader_charge_e": 1.61}, "top_over_its_two_ends_eV": {"r²SCAN": [1.02, 1.02]}, "top_over_the_lowest_form_eV": {"r²SCAN": 1.11}}, {"hop": 2, "between_forms": ["B", "one that isn't listed"], "atoms_that_move_A": [["Ru", 2.64]], "Ru_at_the_top": {"neighbours_A": {"Ru": [2.4, 2.45, 2.45, 2.55, 2.8, 2.8, 2.89, 2.89]}, "next_atom_beyond_those_A": 3.36, "Voronoi_volume_A3": 16.8, "Bader_charge_e": 0.04}, "top_over_the_lowest_form_eV": {"r²SCAN": 2.29}}, {"hop": 3, "between_forms": ["B", "C"], "atoms_that_move_A": [["Ru", 2.61]], "Ru_at_the_top": {"neighbours_A": {"Ru": [2.39, 2.44, 2.44, 2.55, 2.81, 2.81, 2.82, 2.82]}, "next_atom_beyond_those_A": 3.48, "Voronoi_volume_A3": 16.7, "Bader_charge_e": 0.04}, "top_over_its_two_ends_eV": {"r²SCAN": [2.27, 2.04]}, "top_over_the_lowest_form_eV": {"r²SCAN": 2.36}}], "lowest_route_in_any_direction": {"hops_in_a_repeat": 6, "repeat_A": 2.7, "highest_hop": 3, "migration_barrier_eV": {"r²SCAN": 2.36, "PBEsol": 2.42, "RPBE": 2.16}}}, {"defect": "Hf as an interstitial, or on a site beside an interstitial Ru atom", "not_calculated": "The learned potential put this defect's forms, and any routes that it found, over 1 eV above another's."}], "at_the_boundary": [{"defect": "Hf on a site", "searched": {"PET-MAD": {"starts": 22, "forms": 6}, "r²SCAN": {"forms": 1}}, "forms": [{"form": "A", "Hf": {"height_A": 0.0, "neighbours_A": {"Ru": [2.64, 2.72, 2.72, 2.78, 2.79, 2.79, 2.79, 2.95, 2.95, 2.95, 2.95, 2.97, 2.97]}, "next_atom_beyond_those_A": 3.72, "Voronoi_volume_A3": 15.7, "from_the_nearest_Ru_site_A": 0.02, "Bader_charge_e": 1.66}, "over_the_lowest_form_eV": {"r²SCAN": 0.0}}], "lowest_form_over_the_lowest_state_of_Hf_here_eV": {"r²SCAN": 0.0, "PBEsol": 0.0, "RPBE": 0.0}}, {"defect": "Hf in place of Ru, with one Ru vacancy", "searched": {"PET-MAD": {"starts": 122, "forms": 104, "paths": 371}, "r²SCAN": {"forms": 24, "paths": 16, "further_tops_looked_at": 7}}, "forms": [{"form": "A", "Hf": {"height_A": 0.0, "neighbours_A": {"Ru": [2.72, 2.72, 2.81, 2.81, 2.81, 2.81, 2.86, 2.87, 2.87, 2.87, 2.97, 2.97]}, "next_atom_beyond_those_A": 3.61, "Voronoi_volume_A3": 16.6, "from_the_nearest_Ru_site_A": 0.19, "Bader_charge_e": 1.66}, "emptiest_Ru_site_before_it_was_emptied": {"height_A": 0.0, "neighbours_A": {"Ru": [2.53, 2.53, 2.53, 2.53, 2.59, 2.64, 2.64, 2.64, 2.64, 2.7, 2.7]}, "next_atom_beyond_those_A": 3.55, "Voronoi_volume_A3": 12.9}, "nearest_atom_to_that_site_now_A": 2.4, "Hf_to_that_A": 2.4, "over_the_lowest_form_eV": {"r²SCAN": 0.0}}, {"form": "B", "Hf": {"height_A": 0.0, "neighbours_A": {"Ru": [2.64, 2.74, 2.74, 2.78, 2.78, 2.8, 2.8, 2.91, 2.91, 2.94, 2.94, 2.95, 2.95]}, "next_atom_beyond_those_A": 3.73, "Voronoi_volume_A3": 15.6, "from_the_nearest_Ru_site_A": 0.02, "Bader_charge_e": 1.65}, "emptiest_Ru_site_before_it_was_emptied": {"height_A": 0.0, "neighbours_A": {"Ru": [2.53, 2.53, 2.53, 2.53, 2.59, 2.64, 2.64, 2.64, 2.64, 2.7, 2.7]}, "next_atom_beyond_those_A": 3.55, "Voronoi_volume_A3": 12.9}, "nearest_atom_to_that_site_now_A": 2.42, "Hf_to_that_A": 3.73, "over_the_lowest_form_eV": {"r²SCAN": 0.41}}, {"form": "C", "Hf": {"height_A": 0.0, "neighbours_A": {"Ru": [2.66, 2.73, 2.73, 2.83, 2.83, 2.89, 2.93, 2.93, 2.96, 2.96, 3.04, 3.04]}, "next_atom_beyond_those_A": 3.53, "Voronoi_volume_A3": 17.9, "from_the_nearest_Ru_site_A": 0.18, "Bader_charge_e": 1.68}, "emptiest_Ru_site_before_it_was_emptied": {"height_A": 0.0, "neighbours_A": {"Ru": [2.59, 2.67, 2.67, 2.67, 2.67, 2.7, 2.7, 2.93, 2.93, 2.93, 2.93, 2.94, 2.94]}, "next_atom_beyond_those_A": 3.74, "Voronoi_volume_A3": 14.8}, "nearest_atom_to_that_site_now_A": 2.48, "Hf_to_that_A": 2.52, "over_the_lowest_form_eV": {"r²SCAN": 1.02}}, {"form": "D", "Hf": {"height_A": 0.0, "neighbours_A": {"Ru": [2.64, 2.72, 2.72, 2.77, 2.77, 2.77, 2.78, 2.92, 2.92, 2.95, 2.96, 2.96]}, "next_atom_beyond_those_A": 3.72, "Voronoi_volume_A3": 16.1, "from_the_nearest_Ru_site_A": 0.01, "Bader_charge_e": 1.63}, "emptiest_Ru_site_before_it_was_emptied": {"height_A": 2.92, "neighbours_A": {"Ru": [2.6, 2.6, 2.63, 2.63, 2.63, 2.65, 2.65, 2.7, 2.7, 2.74, 2.74, 2.94]}, "next_atom_beyond_those_A": 3.77, "Voronoi_volume_A3": 13.6}, "nearest_atom_to_that_site_now_A": 2.55, "Hf_to_that_A": 2.93, "over_the_lowest_form_eV": {"r²SCAN": 1.45}}, {"form": "E", "Hf": {"height_A": 2.06, "neighbours_A": {"Ru": [2.59, 2.61, 2.65, 2.66, 2.67, 2.73, 2.74, 2.82, 2.87, 3.08, 3.13]}, "next_atom_beyond_those_A": 3.56, "Voronoi_volume_A3": 16.3, "from_the_nearest_Ru_site_A": 0.16, "Bader_charge_e": 1.59}, "emptiest_Ru_site_before_it_was_emptied": {"height_A": 3.44, "neighbours_A": {"Ru": [2.63, 2.64, 2.64, 2.65, 2.67, 2.67, 2.7, 2.7, 2.71, 2.71, 2.72, 2.72]}, "next_atom_beyond_those_A": 3.55, "Voronoi_volume_A3": 13.6}, "nearest_atom_to_that_site_now_A": 2.51, "Hf_to_that_A": 2.51, "over_the_lowest_form_eV": {"r²SCAN": 1.77}}, {"form": "F", "Hf": {"height_A": 1.85, "neighbours_A": {"Ru": [2.61, 2.61, 2.66, 2.66, 2.7, 2.78, 2.78, 2.82, 2.82, 2.85, 2.86, 3.15, 3.23]}, "next_atom_beyond_those_A": 3.74, "Voronoi_volume_A3": 14.8, "from_the_nearest_Ru_site_A": 0.23, "Bader_charge_e": 1.59}, "emptiest_Ru_site_before_it_was_emptied": {"height_A": 1.31, "neighbours_A": {"Ru": [2.62, 2.64, 2.64, 2.65, 2.65, 2.67, 2.67, 2.7, 2.7, 2.71, 2.71, 2.81]}, "next_atom_beyond_those_A": 3.66, "Voronoi_volume_A3": 13.6}, "nearest_atom_to_that_site_now_A": 2.41, "Hf_to_that_A": 4.03, "over_the_lowest_form_eV": {"r²SCAN": 1.82}}, {"form": "G", "Hf": {"height_A": 2.8, "neighbours_A": {"Ru": [2.64, 2.64, 2.67, 2.67, 2.72, 2.76, 2.76, 2.78, 2.78, 2.85, 2.85]}, "next_atom_beyond_those_A": 3.78, "Voronoi_volume_A3": 15.8, "from_the_nearest_Ru_site_A": 0.13, "Bader_charge_e": 1.6}, "emptiest_Ru_site_before_it_was_emptied": {"height_A": 0.0, "neighbours_A": {"Ru": [2.59, 2.67, 2.67, 2.67, 2.67, 2.7, 2.7, 2.93, 2.93, 2.93, 2.93, 2.94, 2.94]}, "next_atom_beyond_those_A": 3.74, "Voronoi_volume_A3": 14.8}, "nearest_atom_to_that_site_now_A": 2.5, "Hf_to_that_A": 2.81, "over_the_lowest_form_eV": {"r²SCAN": 2.02}}], "lowest_form_over_the_lowest_state_of_Hf_here_eV": {"r²SCAN": 1.24, "PBEsol": 1.38, "RPBE": 1.19}, "main_hops": [{"hop": 1, "between_forms": ["C", "C"], "atoms_that_move_A": [["Hf", 2.34]], "Hf_at_the_top": {"height_A": 0.0, "neighbours_A": {"Ru": [2.6, 2.6, 2.67, 2.68, 2.84, 2.84]}, "next_atom_beyond_those_A": 3.24, "Voronoi_volume_A3": 19.5, "Bader_charge_e": 1.68}, "top_over_its_two_ends_eV": {"r²SCAN": [0.59, 0.59]}, "top_over_the_lowest_form_eV": {"r²SCAN": 1.61}}, {"hop": 2, "between_forms": ["C", "B"], "atoms_that_move_A": [["Ru", 2.35]], "Ru_at_the_top": {"height_A": 0.0, "neighbours_A": {"Ru": [2.44, 2.44, 2.5, 2.5]}, "next_atom_beyond_those_A": 2.83, "Voronoi_volume_A3": 17.5, "Bader_charge_e": -0.03, "moment_muB": 0.55}, "top_over_its_two_ends_eV": {"r²SCAN": [1.44, 2.05]}, "top_over_the_lowest_form_eV": {"r²SCAN": 2.46}}, {"hop": 3, "between_forms": ["D", "G"], "atoms_that_move_A": [["Hf", 2.81]], "Hf_at_the_top": {"height_A": 1.54, "neighbours_A": {"Ru": [2.47, 2.47, 2.51, 2.51]}, "next_atom_beyond_those_A": 3.01, "Voronoi_volume_A3": 18.2, "Bader_charge_e": 1.57}, "top_over_its_two_ends_eV": {"r²SCAN": [1.54, 0.97]}, "top_over_the_lowest_form_eV": {"r²SCAN": 2.99}}, {"hop": 4, "between_forms": ["E", "F"], "atoms_that_move_A": [["Ru", 2.73]], "Ru_at_the_top": {"height_A": 2.21, "neighbours_A": {"Ru": [2.4, 2.43, 2.5, 2.63, 2.67, 2.84, 2.86]}, "next_atom_beyond_those_A": 3.05, "Voronoi_volume_A3": 17.2, "Bader_charge_e": -0.04}, "top_over_its_two_ends_eV": {"r²SCAN": [1.68, 1.63]}, "top_over_the_lowest_form_eV": {"r²SCAN": 3.45}}], "lowest_route_along_[1-210]": {"hops_in_a_repeat": 7, "repeat_A": {"[1-210]": 2.7, "[10-1-1]": 0.0}, "highest_hop": 2, "migration_barrier_eV": {"r²SCAN": 2.46, "PBEsol": 2.56, "RPBE": 2.25}}, "lowest_route_along_[10-1-1]": {"hops_in_a_repeat": 24, "repeat_A": {"[1-210]": 0.0, "[10-1-1]": 6.33}, "highest_hop": 4, "migration_barrier_eV": {"r²SCAN": 3.45, "PBEsol": 3.64, "RPBE": 3.21}}}, {"defect": "Hf as an interstitial, or on a site beside an interstitial Ru atom", "not_calculated": "The learned potential put this defect's forms, and any routes that it found, over 1 eV above another's."}], "result": {"in the perfect crystal": {"carried_in_r²SCAN_by": "Hf in place of Ru, with one Ru vacancy", "activation_energy_eV": {"r²SCAN": 4.86, "PBEsol": 5.12, "RPBE": 4.51}}, "along [1-210]": {"carried_in_r²SCAN_by": "Hf in place of Ru, with one Ru vacancy", "activation_energy_eV": {"r²SCAN": 3.7, "PBEsol": 3.93, "RPBE": 3.44}}, "along [10-1-1]": {"carried_in_r²SCAN_by": "Hf in place of Ru, with one Ru vacancy", "activation_energy_eV": {"r²SCAN": 4.69, "PBEsol": 5.01, "RPBE": 4.4}}, "segregation_energy_eV_negative_if_bound": {"r²SCAN": -0.87, "PBEsol": -0.93, "RPBE": -0.84}, "easiest_top_over_the_lowest_state_in_the_perfect_crystal_eV": {"r²SCAN": 2.83, "PBEsol": 3.0, "RPBE": 2.6}, "easiest_direction_less_the_perfect_crystal_eV": {"r²SCAN": -1.16, "PBEsol": -1.18, "RPBE": -1.07}, "agreement": "The methods agree on the sign. In r²SCAN, PBEsol and RPBE the activation energy is lower along the boundary. They span 0.11 eV, or 9% of the largest.", "with_the_segregation_energy_counted": {"about": "That difference plus the segregation energy is the change in the activation energy of the flux of Hf, while it's dilute and in equilibrium with the perfect crystal. A strongly bound one soon fills its sites, and then gains less.", "easiest_direction_less_the_perfect_crystal_eV": {"r²SCAN": -2.03, "PBEsol": -2.11, "RPBE": -1.91}, "agreement": "The methods agree on the sign. In r²SCAN, PBEsol and RPBE that flux has a lower activation energy along the boundary. They span 0.20 eV, or 9% of the largest."}, "log10_rates": {"about": "The common logarithm of (kT/h) exp(−E/kT), per second, with that activation energy as E. The prefactor is assumed, and entropies and correlation are left out, so it may be off by a few powers of ten.", "at_100_C": {"easiest direction": {"r²SCAN": -37.1, "PBEsol": -40.2, "RPBE": -33.6, "spread": 6.6}, "perfect crystal": {"r²SCAN": -52.7, "PBEsol": -56.3, "RPBE": -48.0, "spread": 8.3}}, "at_400_C": {"easiest direction": {"r²SCAN": -14.6, "PBEsol": -16.3, "RPBE": -12.6, "spread": 3.7}, "perfect crystal": {"r²SCAN": -23.2, "PBEsol": -25.2, "RPBE": -20.6, "spread": 4.6}}}}, "structures": {"of": "Hf in place of Ru, with one Ru vacancy, at the boundary, relaxed in r²SCAN", "cell_A": [[5.4082, 6.3328, 0.0], [-5.4082, 6.3328, 0.0], [0.0, 0.0, 25.3881]], "boundary_at_z_A": 12.69, "symbols": "Ru Ru Ru Ru Ru Ru Ru Ru Ru Ru Ru Ru Ru Ru Ru Ru Ru Ru Ru Ru Ru Ru Ru Ru Ru Ru Ru Ru Ru Ru Ru Ru Ru Ru Ru Ru Ru Ru Ru Ru Ru Ru Ru Ru Ru Ru Ru Ru Ru Ru Ru Ru Ru Ru Ru Ru Ru Ru Ru Ru Ru Ru Ru Ru Ru Ru Ru Ru Ru Ru Ru Ru Ru Ru Ru Ru Ru Ru Ru Ru Ru Ru Ru Ru Ru Ru Ru Ru Ru Ru Ru Ru Ru Ru Ru Ru Ru Ru Ru Ru Ru Ru Ru Ru Ru Ru Ru Ru Ru Ru Ru Ru Ru Ru Ru Ru Ru Ru Ru Ru Ru Ru Ru Ru Ru Ru Hf", "lowest_form_A": [[-2.7, 10.18, 0.0], [-2.7, 7.59, 0.0], [-1.35, 12.03, 1.31], [-1.35, 9.3, 1.95], [-1.35, 9.3, 23.44], [-1.35, 12.03, 24.08], [0.0, 3.85, 0.0], [0.0, 1.26, 0.0], [1.35, 5.7, 1.31], [1.35, 2.97, 1.95], [1.35, 2.97, 23.44], [1.35, 5.7, 24.08], [0.0, 10.18, 0.0], [0.0, 7.59, 0.0], [1.35, 12.03, 1.31], [1.35, 9.3, 1.95], [1.35, 9.3, 23.44], [1.35, 12.03, 24.08], [2.7, 10.18, 0.0], [2.7, 7.59, 0.0], [4.06, 12.03, 1.31], [4.06, 9.3, 1.95], [4.06, 9.3, 23.44], [4.06, 12.03, 24.08], [-2.7, 7.3, 2.93], [-2.7, 11.06, 3.45], [-1.35, 9.06, 4.54], [-1.35, 6.48, 5.03], [-2.7, 10.78, 6.1], [-2.7, 8.19, 6.64], [-1.34, 12.52, 7.67], [-1.35, 9.93, 8.18], [-2.7, 7.93, 9.28], [-2.7, 11.68, 9.76], [-1.38, 9.65, 10.77], [-1.36, 7.0, 11.39], [-1.36, 7.0, 14.0], [-1.38, 9.65, 14.61], [-2.7, 11.68, 15.63], [-2.7, 7.93, 16.1], [-1.35, 9.93, 17.21], [-1.34, 12.52, 17.72], [-2.7, 8.19, 18.75], [-2.7, 10.78, 19.29], [-1.35, 6.47, 20.36], [-1.35, 9.06, 20.85], [-2.7, 11.05, 21.94], [-2.7, 7.3, 22.46], [0.0, 0.97, 2.92], [0.0, 4.72, 3.45], [1.35, 2.73, 4.54], [1.35, 0.14, 5.03], [0.0, 4.46, 6.08], [0.0, 1.86, 6.63], [1.34, 6.19, 7.67], [1.35, 3.6, 8.18], [0.0, 1.59, 9.25], [0.0, 5.36, 9.82], [1.38, 3.32, 10.77], [1.37, 0.67, 11.38], [0.0, 2.49, 12.7], [-0.01, 5.07, 12.69], [1.37, 0.66, 14.0], [1.38, 3.32, 14.62], [0.0, 5.35, 15.57], [0.0, 1.59, 16.14], [1.35, 3.6, 17.21], [1.34, 6.19, 17.72], [0.0, 1.86, 18.76], [-0.0, 4.46, 19.3], [1.35, 0.14, 20.36], [1.35, 2.73, 20.85], [0.0, 4.72, 21.94], [0.0, 0.97, 22.46], [0.0, 7.3, 2.92], [0.0, 11.05, 3.45], [1.35, 9.07, 4.53], [1.35, 6.48, 5.03], [0.0, 10.8, 6.08], [0.0, 8.19, 6.63], [1.35, 12.51, 7.67], [1.35, 9.92, 8.17], [-0.0, 7.92, 9.25], [-0.0, 11.69, 9.82], [1.37, 9.7, 10.74], [1.35, 7.02, 11.34], [0.01, 8.82, 12.7], [0.02, 11.4, 12.69], [1.35, 7.02, 14.04], [1.37, 9.71, 14.64], [-0.0, 11.69, 15.57], [0.0, 7.92, 16.14], [1.35, 9.92, 17.22], [1.35, 12.52, 17.71], [0.0, 8.19, 18.76], [0.0, 10.8, 19.3], [1.35, 6.48, 20.36], [1.35, 9.07, 20.86], [0.0, 11.05, 21.94], [0.0, 7.3, 22.46], [2.7, 7.3, 2.92], [2.7, 11.05, 3.45], [4.06, 9.07, 4.53], [4.06, 6.48, 5.03], [2.71, 10.79, 6.09], [2.71, 8.19, 6.63], [4.06, 12.51, 7.67], [4.06, 9.92, 8.17], [2.71, 7.91, 9.25], [2.71, 11.69, 9.79], [4.04, 9.71, 10.74], [4.06, 7.02, 11.34], [2.71, 8.82, 12.69], [2.71, 11.44, 12.69], [4.06, 7.02, 14.04], [4.04, 9.71, 14.64], [2.71, 11.69, 15.6], [2.71, 7.91, 16.13], [4.06, 9.92, 17.22], [4.06, 12.51, 17.71], [2.71, 8.19, 18.76], [2.7, 10.79, 19.3], [4.06, 6.48, 20.36], [4.06, 9.07, 20.86], [2.7, 11.05, 21.94], [2.7, 7.3, 22.46], [-2.7, 11.22, 12.69]], "top_of_the_easiest_route_A": [[-2.7, 10.18, 0.0], [-2.7, 7.59, 0.0], [-1.35, 12.03, 1.31], [-1.35, 9.3, 1.95], [-1.35, 9.3, 23.44], [-1.35, 12.03, 24.08], [0.0, 3.85, 0.0], [0.0, 1.26, 0.0], [1.35, 5.7, 1.31], [1.35, 2.97, 1.95], [1.35, 2.97, 23.44], [1.35, 5.7, 24.08], [0.0, 10.18, 0.0], [0.0, 7.59, 0.0], [1.35, 12.03, 1.31], [1.35, 9.3, 1.95], [1.35, 9.3, 23.44], [1.35, 12.03, 24.08], [2.7, 10.18, 0.0], [2.7, 7.59, 0.0], [4.06, 12.03, 1.31], [4.06, 9.3, 1.95], [4.06, 9.3, 23.44], [4.06, 12.03, 24.08], [-2.7, 7.3, 2.92], [-2.7, 11.06, 3.44], [-1.35, 9.07, 4.52], [-1.35, 6.48, 5.01], [-2.7, 10.8, 6.06], [-2.7, 8.19, 6.62], [-1.35, 12.53, 7.65], [-1.35, 9.94, 8.15], [-2.69, 7.92, 9.25], [-2.7, 11.7, 9.78], [-1.35, 9.69, 10.73], [-1.31, 6.96, 11.36], [-2.73, 8.78, 12.7], [-1.31, 6.96, 14.03], [-1.35, 9.69, 14.66], [-2.7, 11.7, 15.61], [-2.69, 7.92, 16.14], [-1.35, 9.94, 17.24], [-1.35, 12.53, 17.74], [-2.7, 8.19, 18.77], [-2.7, 10.8, 19.32], [-1.35, 6.48, 20.37], [-1.35, 9.07, 20.86], [-2.7, 11.06, 21.95], [-2.7, 7.3, 22.47], [0.0, 0.97, 2.92], [0.0, 4.72, 3.44], [1.35, 2.73, 4.53], [1.36, 0.15, 5.01], [0.0, 4.46, 6.06], [0.0, 1.86, 6.61], [1.35, 6.19, 7.65], [1.36, 3.6, 8.13], [0.01, 1.59, 9.24], [0.02, 5.35, 9.77], [1.36, 3.3, 10.67], [1.35, 0.64, 11.37], [-0.08, 3.6, 12.7], [1.34, 0.64, 14.02], [1.36, 3.3, 14.72], [0.02, 5.35, 15.62], [0.01, 1.59, 16.15], [1.36, 3.6, 17.26], [1.35, 6.19, 17.74], [0.0, 1.86, 18.78], [0.0, 4.46, 19.33], [1.36, 0.15, 20.38], [1.36, 2.73, 20.86], [0.0, 4.72, 21.95], [0.0, 0.97, 22.47], [0.0, 7.3, 2.91], [0.0, 11.06, 3.44], [1.35, 9.07, 4.52], [1.35, 6.48, 5.01], [0.0, 10.79, 6.07], [0.0, 8.19, 6.61], [1.35, 12.51, 7.66], [1.35, 9.93, 8.15], [-0.01, 7.93, 9.2], [-0.01, 11.68, 9.78], [1.34, 9.7, 10.73], [1.31, 7.1, 11.28], [-0.02, 8.84, 12.69], [0.03, 11.42, 12.69], [1.31, 7.1, 14.1], [1.34, 9.7, 14.66], [-0.01, 11.68, 15.61], [-0.01, 7.93, 16.18], [1.35, 9.93, 17.24], [1.35, 12.52, 17.73], [0.0, 8.19, 18.78], [0.0, 10.79, 19.32], [1.35, 6.48, 20.38], [1.35, 9.07, 20.87], [0.0, 11.06, 21.95], [-0.0, 7.3, 22.48], [2.7, 7.3, 2.91], [2.7, 11.06, 3.44], [4.06, 9.07, 4.52], [4.06, 6.48, 5.01], [2.7, 10.79, 6.06], [2.7, 8.19, 6.61], [4.06, 12.51, 7.66], [4.06, 9.93, 8.12], [2.71, 7.92, 9.24], [2.69, 11.7, 9.8], [4.02, 9.69, 10.65], [4.11, 7.06, 11.35], [2.72, 8.84, 12.7], [2.8, 11.41, 12.69], [4.11, 7.06, 14.04], [4.02, 9.69, 14.74], [2.69, 11.7, 15.59], [2.71, 7.92, 16.15], [4.06, 9.93, 17.27], [4.06, 12.51, 17.73], [2.7, 8.19, 18.78], [2.7, 10.79, 19.32], [4.06, 6.48, 20.38], [4.06, 9.07, 20.87], [2.7, 11.06, 21.95], [2.7, 7.3, 22.47], [-2.84, 11.44, 12.7]]}, "run_times": ["search for forms and paths on the learned potential PET-MAD, 14 runs (95 to 128 atoms): 2 to 2,318 s each on 8 vCPUs (AMD EPYC, Intel Xeon).", "search for forms and paths on the learned potential PET-MAD, 2 runs (127 to 129 atoms): 1,918 to 3,813 s each on 16 vCPUs (AMD EPYC, Intel Xeon).", "force constants on the learned potential PET-MAD, from which DFT's optimiser starts, 11 runs (127 to 128 atoms): 36 to 220 s each on 8 vCPUs (AMD EPYC, Intel Xeon).", "r²SCAN relaxations of forms, paths and saddles in the DFT code, 13 runs (127 to 128 atoms): 14 to 116 s each on one H100.", "r²SCAN single point, with a search for lower electronic states, in the DFT code, 12 runs (127 to 128 atoms): 40 to 70 s each on one H100.", "PBEsol stresses of the perfect crystal, for its lattice, in the DFT code (2 atoms): 13 s on 16 vCPUs (AMD EPYC).", "PBEsol single point, with a search for lower electronic states, in the DFT code, 4 runs (127 to 128 atoms): 20 to 24 s each on one H100.", "RPBE stresses of the perfect crystal, for its lattice, in the DFT code (2 atoms): 13 s on 16 vCPUs (AMD EPYC).", "RPBE single point, with a search for lower electronic states, in the DFT code, 4 runs (127 to 128 atoms): 21 to 32 s each on one H100.", "r²SCAN single point, with a search for lower electronic states, in the DFT code (128 atoms): 682 s on 16 vCPUs (AMD EPYC).", "PBEsol single point, with a search for lower electronic states, in the DFT code (128 atoms): 284 s on 16 vCPUs (AMD EPYC).", "RPBE single point, with a search for lower electronic states, in the DFT code (128 atoms): 331 s on 16 vCPUs (AMD EPYC).", "r²SCAN relaxations of forms, paths and saddles in the DFT code, 8 runs (95 to 96 atoms): 336 to 754 s each on 8 vCPUs (AMD EPYC 9755).", "r²SCAN single point, with a search for lower electronic states, in the DFT code, 8 runs (95 to 96 atoms): 676 to 1,179 s each on 8 vCPUs (AMD EPYC, AMD EPYC 9755).", "PBEsol single point, with a search for lower electronic states, in the DFT code, 4 runs (95 to 96 atoms): 238 to 477 s each on 8 vCPUs (AMD EPYC, AMD EPYC 9755).", "RPBE single point, with a search for lower electronic states, in the DFT code, 4 runs (95 to 96 atoms): 251 to 551 s each on 8 vCPUs (AMD EPYC, AMD EPYC 9755)."]}